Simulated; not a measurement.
{"material": "F-43m BAs(110) on F-43m CdS(110)", "family": "junctions of semiconductors and insulators", "design": {"substrate": "CdS F-43m", "film": "BAs", "fit": 1}, "method": "One abrupt interface between two stoichiometric slabs in vacuum, at 0 K, with the film strained to the substrate. Indices are on the axes of each space group's standard setting. Each crystal was relaxed beforehand in r²SCAN+rVV10 in VASP. The learned potential PET-MAD ranked its faces and endings, and with D3 chose the arrangement, and but for magnetic metals and some other magnets set the film's thinning and inner displacements and each slab's far face, which DFT holds as they are. r²SCAN+rVV10 in our DFT code (PAW, 480 eV, dipole correction) relaxed up to 6 Å on each side of the interface, and the same atoms of each slab alone, for up to three pairs of endings. The values are those of the pair with the highest work of separation less the cost of its two cuts, which is the potential's less what the bare slabs gain in DFT. Band edges are those of the unstrained bulk crystals in HSE06, plus any spin–orbit shift from r²SCAN in VASP, lined up by the atoms' potentials in each slab's middle, and followed to the interface along any field there.", "check_against_measurements": {"summary": "The valence offsets were compared with published measurements on 103 pairs, whatever face was measured, and the conduction offsets on 40, many of them derived from measured gaps. They were 0.91 and 0.93 eV off (root mean square). Half of the valence offsets were within 0.38 eV, but 19 missed by over 1 eV, and the worst by 3.9 eV. Sorted afterwards, those with a face that is said to be made neutral by a partly filled plane, or with a warning of a field, did no better than predicting no change, and those with a gap of over 6 eV were about 1.2 eV off. The work and the dipole are unchecked. About a fifth of the library was added after this comparison: most of its magnets, ordered alloys and semimetals, every crystal of over 24 atoms, and those with Pr, Nd or a noble gas.", "properties": {"valence offset": {"bar": "missed, with a mean error in a change of 0.92 eV, against a bar of 0.35 and 1.76 for predicting no change", "least_change_taken_as_resolved": "0.95 eV"}, "conduction offset": {"bar": "missed, with a mean error in a change of 0.70 eV, against a bar of 0.35 and 1.42 for predicting no change", "least_change_taken_as_resolved": "0.95 eV"}}}, "known_limit": "Our DFT code often warns that a k-mesh, which is shifted off Γ, lacks the crystal's symmetry. For 107 bulk crystals with that warning, the HSE06 gaps were within 0.1 eV of VASP's. Its effect on the slabs is untested.", "warnings": ["Nothing tests how far the two crystals would react in time, or whether this interface could be grown. Other faces, endings or oxygen contents can give very different values."], "caution": "Some of these results are doubtful; see the notes after them.", "substrate": {"formula": "CdS", "space_group": "F-43m", "lattice_lengths_A": [5.862, 5.862, 5.862], "face": "(110)", "cells_in_the_ending": 1, "outer_planes_before_relaxing": "CdS, CdS at 2.1 Å", "on_the_relaxed_bare_face": "each element's outermost atom lies at a depth of 0.0 Å for S and 0.7 Å for Cd", "hse06_gap_eV": 2.11, "r2scan_rvv10_gap_without_spin_orbit_coupling_eV": 1.5, "spin_orbit_coupling_included": true, "bare_ionisation_energy_eV": 6.69, "bare_electron_affinity_eV": 4.58}, "film": {"formula": "BAs", "space_group": "F-43m", "lattice_lengths_A": [4.78, 4.78, 4.78], "face": "(110)", "cells_in_the_ending": 1, "outer_planes_before_relaxing": "BAs, BAs at 1.7 Å", "on_the_relaxed_bare_face": "each element's outermost atom lies at a depth of 0.0 Å for As and 0.5 Å for B", "note": "The lattice lengths are the unstrained crystal's, and the bare levels the strained film's.", "hse06_gap_eV": 1.75, "r2scan_rvv10_gap_without_spin_orbit_coupling_eV": 1.34, "spin_orbit_coupling_included": true, "bare_ionisation_energy_eV": 5.45, "bare_electron_affinity_eV": 3.7}, "fit": "3 cells of BAs(110) on 2 of CdS(110), with [1-1-2] along [001], in 48.6 Å² and 128 atoms; the film is strained by +0.1% and +0.1% in the plane and +0.1% along its normal", "values": {"valence_offset_eV": 1.74, "conduction_offset_eV": 1.38, "work_of_separation_J_per_m2": 0.85, "shortest_distance_across_A": 1.92, "interface_dipole_eV": 0.5, "alignment": "staggered (type II), with the lower conduction edge in CdS and the higher valence edge in BAs"}, "standard_errors": {"valence_offset_eV": 0.2, "conduction_offset_eV": 0.2, "interface_dipole_eV": 0.2}, "definitions": {"valence_offset_eV": "The film's valence edge less the substrate's.", "conduction_offset_eV": "The film's conduction edge less the substrate's.", "work_of_separation_J_per_m2": "The energy to part the interface into two relaxed slabs, with the film still strained.", "shortest_distance_across_A": "The shortest distance between an atom of the substrate and one of the film.", "interface_dipole_eV": "How far joining raises the film's levels against the substrate's, from where a common vacuum level puts them.", "standard_errors": "Rough allowances for tied endings, a field in a slab, charge in r²SCAN's bands or a semimetal's gap on the k-mesh. They aren't statistical, and leave out the method's own error."}, "search": ["the learned potential PET-MAD, with D3's dispersion, relaxed 32 placings, and has a work of separation of 0.88 J/m² for this one", "CdS ends, before relaxing and in one cell of its face, in CdS, CdS at 2.1 Å", "BAs ends, before relaxing and in one cell of its face, in BAs, BAs at 1.7 Å"], "other_endings": [], "bonding": "shortest distance across 1.92 Å (B–S, the film's atom first); contacts within 1.17 times their covalent radii and 0.7 Å of both atoms' shortest: B–S 2.1 per nm² at 1.92 Å, B–Cd 2.1 per nm² at 2.23 Å, As–S 2.1 per nm² at 2.34 Å, As–Cd 2.1 per nm² at 2.52 Å", "structure": {"cell_A": [[0.0, 5.862, 0.0], [-8.29, 0.0, 0.0], [0.0, 0.0, 60.48]], "symbols": "Cd S Cd S Cd S Cd S Cd S Cd S Cd S Cd S Cd S Cd S Cd S Cd S Cd S Cd S Cd S Cd S Cd S Cd S Cd S Cd S Cd S Cd S B As B As B As B As B As B As B As B As B As B As B As B As B As B As B As B As B As B As B As B As B As B As B As B As B As B As B As B As B As B As B As B As B As B As B As B As B As B As B As B As B As B As", "substrate_atoms": 44, "positions_from_the_learned_potential_A": [[-4.14, 0.44, 8.48], [-2.06, 1.59, 7.83], [-2.07, 2.96, 9.92], [-4.14, 4.42, 10.09], [-4.14, 0.05, 12.16], [-2.07, 1.51, 12.06], [-2.07, 2.93, 14.17], [-4.15, 4.4, 14.17], [-4.15, 0.0, 16.24], [-2.07, 1.47, 16.24], [-2.07, 2.93, 18.31], [-4.15, 4.4, 18.31], [-4.15, 0.0, 20.39], [-2.07, 1.47, 20.39], [-2.07, 2.93, 22.46], [-4.15, 4.4, 22.46], [-4.09, 0.11, 24.44], [-2.04, 1.55, 24.6], [-2.09, 2.92, 26.78], [-4.1, 4.37, 26.42], [-4.42, 4.88, 28.81], [-2.49, 1.11, 28.6], [-8.28, 0.44, 8.48], [-6.21, 1.59, 7.83], [-6.21, 2.96, 9.92], [-8.28, 4.42, 10.09], [-8.29, 0.05, 12.16], [-6.21, 1.51, 12.06], [-6.22, 2.93, 14.17], [0.0, 4.4, 14.17], [0.0, 0.0, 16.24], [-6.22, 1.47, 16.24], [-6.22, 2.93, 18.31], [0.0, 4.4, 18.31], [0.0, 0.0, 20.39], [-6.22, 1.47, 20.39], [-6.22, 2.93, 22.46], [0.0, 4.4, 22.46], [-0.08, 5.83, 24.5], [-6.26, 1.41, 24.51], [-6.21, 3.04, 26.38], [-0.03, 4.46, 26.64], [-0.01, 0.49, 28.36], [-6.41, 2.35, 28.89], [-0.3, 0.84, 52.13], [-7.79, 2.63, 52.65], [-5.67, 5.51, 50.83], [-7.73, 5.48, 50.81], [-0.14, 0.63, 49.11], [-7.74, 2.58, 49.13], [-0.14, 3.55, 47.44], [-7.74, 5.51, 47.44], [-0.14, 0.62, 45.74], [-7.74, 2.57, 45.74], [-0.14, 3.55, 44.05], [-7.74, 5.51, 44.05], [-0.14, 0.62, 42.36], [-7.74, 2.57, 42.36], [-5.67, 5.51, 40.67], [-7.74, 5.51, 40.67], [-0.14, 0.62, 38.98], [-7.74, 2.57, 38.98], [-0.14, 3.55, 37.28], [-7.74, 5.51, 37.28], [-0.14, 0.62, 35.59], [-7.74, 2.57, 35.59], [-0.15, 3.55, 33.93], [-7.75, 5.5, 33.92], [-0.16, 0.6, 32.22], [-7.75, 2.53, 32.25], [-0.28, 3.69, 30.86], [-7.64, 5.43, 30.61], [-3.07, 4.75, 52.13], [-2.26, 0.68, 52.65], [-0.14, 3.55, 50.83], [-2.2, 3.53, 50.81], [-2.91, 4.53, 49.11], [-2.22, 0.63, 49.13], [-2.9, 1.6, 47.44], [-2.21, 3.55, 47.44], [-2.9, 4.53, 45.74], [-2.21, 0.62, 45.74], [-2.9, 1.6, 44.05], [-2.21, 3.55, 44.05], [-2.9, 4.53, 42.36], [-2.21, 0.62, 42.36], [-0.14, 3.55, 40.67], [-2.21, 3.55, 40.67], [-2.9, 4.53, 38.98], [-2.21, 0.62, 38.98], [-2.9, 1.6, 37.28], [-2.21, 3.55, 37.28], [-2.9, 4.53, 35.59], [-2.21, 0.62, 35.59], [-2.9, 1.61, 33.87], [-2.21, 3.57, 33.9], [-2.88, 4.55, 32.22], [-2.24, 0.65, 32.13], [-2.91, 1.73, 30.36], [-2.25, 3.68, 30.42], [-5.83, 2.79, 52.13], [-5.02, 4.59, 52.65], [-2.91, 1.6, 50.83], [-4.96, 1.57, 50.81], [-5.67, 2.58, 49.11], [-4.98, 4.53, 49.13], [-5.67, 5.51, 47.44], [-4.98, 1.6, 47.44], [-5.67, 2.57, 45.74], [-4.98, 4.53, 45.74], [-5.67, 5.51, 44.05], [-4.98, 1.6, 44.05], [-5.67, 2.57, 42.36], [-4.98, 4.53, 42.36], [-2.9, 1.6, 40.67], [-4.98, 1.6, 40.67], [-5.67, 2.57, 38.98], [-4.98, 4.53, 38.98], [-5.67, 5.51, 37.28], [-4.98, 1.6, 37.28], [-5.67, 2.57, 35.59], [-4.98, 4.53, 35.59], [-5.67, 5.51, 33.92], [-4.97, 1.59, 33.91], [-5.69, 2.6, 32.25], [-4.94, 4.52, 32.26], [-5.61, 5.48, 30.63], [-5.04, 1.57, 30.59]], "relaxed_positions_A": [[-4.14, 0.44, 8.48], [-2.06, 1.59, 7.83], [-2.07, 2.96, 9.92], [-4.14, 4.42, 10.09], [-4.14, 0.05, 12.16], [-2.07, 1.51, 12.06], [-2.07, 2.93, 14.17], [-4.15, 4.4, 14.17], [-4.15, 0.0, 16.24], [-2.07, 1.47, 16.24], [-2.07, 2.93, 18.31], [-4.15, 4.4, 18.31], [-4.15, 0.0, 20.39], [-2.07, 1.47, 20.39], [-2.07, 2.93, 22.46], [-4.15, 4.4, 22.46], [-4.08, 0.11, 24.47], [-2.04, 1.57, 24.61], [-2.09, 2.93, 26.85], [-4.12, 4.35, 26.39], [-4.45, 4.85, 28.81], [-2.5, 1.06, 28.6], [-8.28, 0.44, 8.48], [-6.21, 1.59, 7.83], [-6.21, 2.96, 9.92], [-8.28, 4.42, 10.09], [-8.29, 0.05, 12.16], [-6.21, 1.51, 12.06], [-6.22, 2.93, 14.17], [0.0, 4.4, 14.17], [0.0, 0.0, 16.24], [-6.22, 1.47, 16.24], [-6.22, 2.93, 18.31], [0.0, 4.4, 18.31], [0.0, 0.0, 20.39], [-6.22, 1.47, 20.39], [-6.22, 2.93, 22.46], [0.0, 4.4, 22.46], [-0.09, 5.84, 24.51], [-6.26, 1.41, 24.5], [-6.22, 3.02, 26.4], [-0.04, 4.46, 26.62], [-0.0, 0.51, 28.34], [-6.45, 2.39, 28.91], [-0.29, 0.84, 52.13], [-7.78, 2.63, 52.65], [-5.66, 5.5, 50.83], [-7.72, 5.48, 50.81], [-0.14, 0.62, 49.11], [-7.73, 2.58, 49.13], [-0.13, 3.55, 47.44], [-7.73, 5.5, 47.44], [-0.13, 0.62, 45.74], [-7.73, 2.57, 45.74], [-0.13, 3.55, 44.05], [-7.73, 5.5, 44.05], [-0.13, 0.62, 42.36], [-7.73, 2.57, 42.36], [-5.66, 5.5, 40.67], [-7.73, 5.5, 40.67], [-0.13, 0.62, 38.97], [-7.73, 2.57, 38.97], [-0.13, 3.55, 37.28], [-7.73, 5.5, 37.28], [-0.13, 0.62, 35.59], [-7.73, 2.57, 35.59], [-0.14, 3.55, 33.92], [-7.74, 5.49, 33.91], [-0.15, 0.59, 32.22], [-7.74, 2.52, 32.24], [-0.27, 3.67, 30.85], [-7.66, 5.42, 30.59], [-3.06, 4.74, 52.13], [-2.25, 0.68, 52.65], [-0.14, 3.55, 50.83], [-2.19, 3.53, 50.81], [-2.9, 4.53, 49.11], [-2.21, 0.62, 49.13], [-2.9, 1.6, 47.44], [-2.2, 3.55, 47.44], [-2.9, 4.53, 45.74], [-2.2, 0.62, 45.74], [-2.9, 1.6, 44.05], [-2.2, 3.55, 44.05], [-2.9, 4.53, 42.36], [-2.2, 0.62, 42.36], [-0.13, 3.55, 40.67], [-2.2, 3.55, 40.67], [-2.9, 4.53, 38.97], [-2.2, 0.62, 38.97], [-2.9, 1.6, 37.28], [-2.2, 3.55, 37.28], [-2.9, 4.53, 35.59], [-2.2, 0.62, 35.59], [-2.89, 1.6, 33.87], [-2.2, 3.56, 33.89], [-2.87, 4.54, 32.21], [-2.24, 0.64, 32.13], [-2.92, 1.71, 30.36], [-2.25, 3.65, 30.39], [-5.82, 2.79, 52.13], [-5.02, 4.58, 52.65], [-2.9, 1.6, 50.83], [-4.96, 1.57, 50.81], [-5.66, 2.58, 49.11], [-4.97, 4.53, 49.13], [-5.66, 5.5, 47.44], [-4.97, 1.6, 47.44], [-5.66, 2.57, 45.74], [-4.97, 4.53, 45.74], [-5.66, 5.5, 44.05], [-4.97, 1.6, 44.05], [-5.66, 2.57, 42.36], [-4.97, 4.53, 42.36], [-2.9, 1.6, 40.67], [-4.97, 1.6, 40.67], [-5.66, 2.57, 38.97], [-4.97, 4.53, 38.97], [-5.66, 5.5, 37.28], [-4.97, 1.6, 37.28], [-5.66, 2.57, 35.59], [-4.97, 4.53, 35.59], [-5.66, 5.51, 33.92], [-4.96, 1.59, 33.9], [-5.68, 2.61, 32.24], [-4.94, 4.53, 32.25], [-5.62, 5.48, 30.61], [-5.04, 1.56, 30.59]], "largest_force_eV_per_A": 0.011}, "notes_on_the_results": {"warnings": ["In r²SCAN's narrower gaps the two crystals' bands overlap, so charge that passes between them may make the offsets too small."]}, "run_times": ["structure search with the learned potential PET-MAD and D3 (128 atoms): 253 s on 16 vCPUs (Intel Xeon).", "r²SCAN+rVV10 potentials and edges of a bulk crystal in our DFT code, 2 runs (2 atoms): 4 to 13 s each on 16 vCPUs (AMD EPYC, Intel Xeon).", "HSE06 band edges of a bulk crystal in our DFT code, 2 runs (2 atoms): 7 to 8 s each on 16 vCPUs (Intel Xeon).", "r²SCAN+rVV10 relaxation of a slab in our DFT code, 3 runs (44 to 128 atoms): 41 to 306 s each on 16 vCPUs (AMD EPYC, Intel Xeon).", "r²SCAN+rVV10 single point of a slab in our DFT code, 3 runs (44 to 128 atoms): 21 to 155 s each on 16 vCPUs (AMD EPYC)."]}